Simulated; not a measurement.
{"property": "how strain changes a point defect's energies", "host": "wurtzite GaN", "formula": "GaN", "defect": "Mn on a site of Ga paired with an interstitial Li", "symbol": "Mn_Ga–Li_i", "method": "Plane-wave PAW DFT, in a supercell of 300 sites with one k-point at Γ, Gaussian smearing of 0.01 eV and no symmetry, at 0 K and without vibrations, dispersion or spin–orbit coupling. Each charge starts from its own lowest site, structure and spin, which a search of many sites, rebonded shapes and random moves had found in r²SCAN and HSE06, without strain and with an older build. HSE06 relaxed the atoms to 0.005 eV/Å without strain, and to 0.01 at each strain of the series. DD-r²SCAN and r²SCAN each moved the atoms again, without strain. Each method has its own lattice and elastic constants, and its cutoff's middle is 510 eV in HSE06, 570 eV in DD-r²SCAN and 570 eV in r²SCAN. DD-r²SCAN is a dielectric-dependent global hybrid on r²SCAN, whose 18.4% of exact exchange is the inverse of r²SCAN's optical permittivity. G₀W₀ gives only the slope of the host's gap, on r²SCAN's orbitals and lattice and among 6×6×2 k-points, and warned that its gap or screening isn't converged. Each relaxed cell was searched for lower electronic states, with an open shell's net spin held. A strained one starts from the unstrained structure and magnetic order, so another form may come lower under strain. Dipoles come from the stress less the perfect supercell's, averaged over the defect's own symmetry. Charged formation energies have Kumagai and Oba's correction, with r²SCAN's static permittivity and its slope in the strain. Their dipoles take the band edge's own slope, in place of the program's estimated offset.", "known_error": "Against measurements, and as a share of their mean size, HSE06 missed the volumes of 12 dopants in Si, Ge, GaAs and diamond by 20% on average, the pressure shifts of 16 levels in Si, Ge, GaAs and InP by 19%, and the traceless dipoles of 6 defects in Si and diamond by 26%, with every clear sign right. Most of those levels' shifts are largely the band's own. No other host was checked, and so no oxide or nitride.", "definitions": "Strain and stress are positive in tension. The conventional cell's a lies along x and its b in the plane of x and y, and tensors are listed as xx, yy, zz, yz, xz and xy. The elastic dipole is minus the formation energy's slope in the strain, with the atoms' chemical potentials fixed. The relaxation volume is that energy's slope in the pressure, where 1 Å³ is 6.24 meV/GPa. It's the crystal's change of volume at a fixed number of sites. An atom's listed neighbours are only its nearest, and may leave out bonds that are over about a tenth longer. A charged defect's values depend on where its electrons go, and have the Fermi level tied to the valence band's top unless they name the conduction band. Where a strain splits either edge, dipoles and slopes take its mean, while the series takes the highest valence state and the lowest conduction one. Under biaxial strain the crystal is a film on the named plane with a free face, and under uniaxial stress a bar along the named direction with free sides, both by linear elasticity. Slopes are for the printed orientation under each equivalent plane or direction. The series takes at each sign the one that lowers the energy most, as if the defect could turn. Each charge is oriented and turned by itself, so the difference of two charges' printed slopes needn't be a level's. The values hold only for the printed form and its copies under the host's symmetry. Any form on an unlike site or along an unlike bond (basal instead of along c, or the reverse) wasn't strained, though it can lie close in energy and have slopes of the other sign.", "notes": ["At the charge +2: In the search this pair lay above its separated parts at every Fermi level, so it isn't bound, and would last only while they can't move."], "host_crystal": {"space_group": "P6_3mc", "a_b_c_Å": {"HSE06": [3.185, 3.185, 5.178], "DD-r²SCAN": [3.171, 3.171, 5.157], "r²SCAN": [3.184, 3.184, 5.184]}, "volume_per_atom_Å3": {"HSE06": 11.37, "DD-r²SCAN": 11.23, "r²SCAN": 11.38}, "bulk_modulus_GPa": {"HSE06": 199, "DD-r²SCAN": 209, "r²SCAN": 196}, "elastic_constants_in_HSE06_GPa": {"C11": 368, "C12": 134, "C13": 96, "C33": 402, "C44": 101, "C66": 117}, "band_gap_eV": {"HSE06": 3.22, "DD-r²SCAN": 3.81, "r²SCAN": 2.37}, "gap_under_pressure_meV_per_GPa": {"HSE06": 38.6, "DD-r²SCAN": 37.6, "r²SCAN": 35.7, "G₀W₀": 46.2}, "dipole_to_add_per_unit_charge_for_the_conduction_band_in_HSE06_eV": [5.9, 5.9, 11.2, 0.0, 0.0, 0.0]}, "states": [{"charge": 2, "net_spin_μB": 3, "structure_in_HSE06": {"point_group_within_0.04_Å": "m", "in_words": "One Li lies between the sites, with 3 N at 1.94 to 1.95 Å and 6 Ga at 2.31 to 2.40 Å. One Mn has 4 N at 1.87 to 1.99 Å, and lies on a site of Ga, which in the perfect crystal has 4 neighbours at a mean 1.95 Å. The largest moments, in μB, are 3.00 on Mn.", "nearest_atoms_Å": ["Mn -1.60 0.92 0.68", "Li 1.60 -0.92 -0.68", "N -3.16 0.07 0.11", "N -1.63 0.94 2.56", "N -1.64 2.70 0.11", "N 3.15 -0.01 0.04", "N 1.58 -2.72 0.04", "N 0.03 -0.02 0.04", "Ga 3.26 0.06 -1.97", "Ga 1.58 -2.85 -1.97", "Ga -0.08 0.05 -1.97", "Ga 3.24 -1.87 0.76", "Ga 1.60 1.00 0.76", "Ga -0.07 -1.89 0.76"]}, "Bader_charges_and_volumes_in_HSE06": "Li +0.85 e and 2.5 Å³; Mn +1.66 e and 8.9 Å³; the perfect host's Ga +1.69 e and 9.1 Å³; the perfect host's N -1.69 e and 13.7 Å³", "elastic_dipole_eV": {"HSE06": [10.7, 8.3, 0.7, 0.7, -1.2, -2.0], "DD-r²SCAN": [11.5, 9.0, 0.8, 0.7, -1.2, -2.1], "r²SCAN": [11.4, 9.1, 1.1, 0.6, -1.1, -1.9]}, "relaxation_volume_Å3": {"HSE06": 5.3, "DD-r²SCAN": 5.4, "r²SCAN": 5.9}, "relaxation_volume_with_the_Fermi_level_at_the_conduction_band_Å3": {"HSE06": 17.6, "DD-r²SCAN": 17.5, "r²SCAN": 17.3}, "slopes_of_the_formation_energy": {"meV_per_%_of_biaxial_strain": {"(0 0 1)": {"HSE06": -187, "DD-r²SCAN": -201, "r²SCAN": -200}}, "meV_per_%_of_strain_under_uniaxial_stress": {"[1 0 0], [0 1 0]": {"HSE06": -79, "DD-r²SCAN": -84, "r²SCAN": -82}, "[1 1 0]": {"HSE06": -33, "DD-r²SCAN": -36, "r²SCAN": -38}}}}, {"charge": 1, "net_spin_μB": 4, "structure_in_HSE06": {"point_group_within_0.04_Å": "1", "in_words": "One Mn has 3 N at 1.91 to 1.98 Å, 1 N at 2.14 Å and 1 Li at 2.35 Å, and lies 0.22 Å from a site of Ga, which in the perfect crystal has 4 neighbours at a mean 1.95 Å. One Li lies between the sites, with 3 N at 1.93 to 1.97 Å, 5 Ga at 2.33 to 2.44 Å and 1 Mn at 2.35 Å. The largest moments, in μB, are 3.66 on Mn.", "nearest_atoms_Å": ["Mn -0.84 0.46 -0.68", "Li 0.84 -0.46 0.68", "N -2.38 1.47 -1.18", "N -0.63 -1.40 -1.12", "N -0.70 0.41 1.45", "N 0.89 -2.28 1.43", "N 2.44 0.43 1.42", "N 0.88 1.33 -1.15", "Ga 0.93 -2.43 -0.56", "Ga 2.56 0.48 -0.58", "Ga -0.77 -1.42 2.16", "Ga 0.86 1.43 2.14", "Ga 2.54 -1.42 2.13"]}, "Bader_charges_and_volumes_in_HSE06": "Mn +1.52 e and 9.6 Å³; Li +0.85 e and 2.5 Å³", "elastic_dipole_eV": {"HSE06": [7.6, 8.9, 5.9, -0.6, -1.1, -3.1], "DD-r²SCAN": [8.3, 9.7, 6.2, -0.6, -1.1, -3.1], "r²SCAN": [8.0, 9.5, 5.9, -0.6, -1.2, -3.0]}, "relaxation_volume_Å3": {"HSE06": 6.0, "DD-r²SCAN": 6.2, "r²SCAN": 6.4}, "relaxation_volume_with_the_Fermi_level_at_the_conduction_band_Å3": {"HSE06": 12.2, "DD-r²SCAN": 12.2, "r²SCAN": 12.1}, "slopes_of_the_formation_energy": {"meV_per_%_of_biaxial_strain": {"(0 0 1)": {"HSE06": -137, "DD-r²SCAN": -150, "r²SCAN": -147}}, "meV_per_%_of_strain_under_uniaxial_stress": {"[1 0 0]": {"HSE06": -37, "DD-r²SCAN": -41, "r²SCAN": -40}, "[1 1 0]": {"HSE06": -16, "DD-r²SCAN": -19, "r²SCAN": -20}, "[0 1 0]": {"HSE06": -86, "DD-r²SCAN": -91, "r²SCAN": -88}}}}, {"charge": 0, "net_spin_μB": 5, "structure_in_HSE06": {"point_group_within_0.04_Å": "m", "in_words": "One Mn has 4 N at 1.99 to 2.15 Å and 1 Li at 2.32 Å, and lies 0.19 Å from a site of Ga, which in the perfect crystal has 4 neighbours at a mean 1.95 Å. One Li lies between the sites, with 3 N at 1.94 to 1.99 Å, 1 Mn at 2.32 Å and 5 Ga at 2.33 to 2.44 Å. The largest moments, in μB, are 4.38 on Mn.", "nearest_atoms_Å": ["Mn -0.84 0.48 -0.64", "Li 0.84 -0.48 0.64", "N -0.67 0.38 1.51", "N 0.89 -2.32 1.41", "N 2.45 0.39 1.41", "N -2.48 1.43 -1.24", "N -0.68 -1.53 -1.17", "N 0.98 1.35 -1.17", "Ga 0.89 -2.46 -0.61", "Ga 2.57 0.46 -0.61", "Ga -0.77 -1.46 2.13", "Ga 0.88 1.39 2.13", "Ga 2.53 -1.46 2.11"]}, "Bader_charges_and_volumes_in_HSE06": "Mn +1.29 e and 10.9 Å³; Li +0.85 e and 2.5 Å³", "elastic_dipole_eV": {"HSE06": [11.0, 10.4, 9.3, -0.1, 0.1, -0.6], "DD-r²SCAN": [11.8, 11.1, 9.7, -0.1, 0.1, -0.6], "r²SCAN": [10.7, 10.0, 9.0, 0.0, 0.1, -0.6]}, "relaxation_volume_Å3": {"HSE06": 8.2, "DD-r²SCAN": 8.3, "r²SCAN": 8.1}, "slopes_of_the_formation_energy": {"meV_per_%_of_biaxial_strain": {"(0 0 1)": {"HSE06": -170, "DD-r²SCAN": -181, "r²SCAN": -165}}, "meV_per_%_of_strain_under_uniaxial_stress": {"[1 0 0], [0 1 0]": {"HSE06": -62, "DD-r²SCAN": -66, "r²SCAN": -60}, "[1 1 0]": {"HSE06": -49, "DD-r²SCAN": -52, "r²SCAN": -47}}}}], "levels": [{"transition": "(+2/+1)", "above_the_valence_band_eV": {"HSE06": 0.49, "DD-r²SCAN": 0.69, "r²SCAN": 0.4}, "growth_of_its_distance_from_the_valence_band_meV_per_GPa": {"HSE06": 5, "DD-r²SCAN": 5, "r²SCAN": 3}, "growth_of_its_distance_from_the_conduction_band_meV_per_GPa": {"HSE06": 34, "DD-r²SCAN": 33, "r²SCAN": 33}}, {"transition": "(+1/0)", "above_the_valence_band_eV": {"HSE06": 1.14, "DD-r²SCAN": 1.31, "r²SCAN": 0.96}, "growth_of_its_distance_from_the_valence_band_meV_per_GPa": {"HSE06": 14, "DD-r²SCAN": 13, "r²SCAN": 11}, "growth_of_its_distance_from_the_conduction_band_meV_per_GPa": {"HSE06": 25, "DD-r²SCAN": 24, "r²SCAN": 25}}], "agreement_of_the_methods": "Each of the defect's volumes and slopes has 3 methods. Of the 19 that aren't close to zero, they agree on every sign, and their range is a median 8% of the largest size. They agree on the order of the charges' volumes.", "series_in_HSE06": {"hydrostatic_pressure": {"volume_change_%": [-1.5, 0.0, 1.5], "pressure_GPa": [3.09, 0.0, -2.88], "band_gap_eV": [3.341, 3.225, 3.11], "charge_+2": {"change_in_formation_energy_meV": [98, 0, -96], "the_same_at_the_conduction_band_meV": [330, 0, -326], "mean_distance_from_Li_to_its_3_nearest_N_Å": [1.935, 1.941, 1.946], "mean_distance_from_Mn_to_its_4_nearest_N_Å": [1.89, 1.9, 1.91]}, "charge_+1": {"change_in_formation_energy_meV": [112, 0, -111], "the_same_at_the_conduction_band_meV": [228, 0, -226], "mean_distance_from_Mn_to_its_3_nearest_N_Å": [1.929, 1.937, 1.946], "mean_distance_from_Li_to_its_3_nearest_N_Å": [1.95, 1.955, 1.96]}, "charge_0": {"change_in_formation_energy_meV": [154, 0, -152], "mean_distance_from_Mn_to_its_4_nearest_N_Å": [2.067, 2.079, 2.091], "mean_distance_from_Li_to_its_3_nearest_N_Å": [1.966, 1.972, 1.977]}, "(+2/+1)_above_the_valence_band_eV": [0.508, 0.479], "(+1/0)_above_the_valence_band_eV": [1.179, 1.137, 1.095]}, "biaxial_strain_on_(0 0 1)": {"strain_%": [-2.0, -1.0, 0.0, 1.0, 2.0], "stress_GPa": [-9.77, -4.71, 0.0, 4.37, 8.4], "volume_change_per_unit_strain": 1.52, "band_gap_eV": [3.321, 3.282, 3.225, 3.094, 2.944], "rise_of_the_valence_top_beyond_its_mean_slope_meV": [15, 4, 0, 62, 137], "charge_+2": {"change_in_formation_energy_meV": [373, 190, 0, -67, -116], "the_same_at_the_conduction_band_meV": [565, 304, 0, -329, -677], "mean_distance_from_Li_to_its_3_nearest_N_Å": [1.915, 1.925, 1.941, 1.957, 1.974], "mean_distance_from_Mn_to_its_4_nearest_N_Å": [1.878, 1.889, 1.9, 1.911, 1.922]}, "charge_+1": {"change_in_formation_energy_meV": [272, 135, 0, -91, -210], "the_same_at_the_conduction_band_meV": [368, 192, 0, -222, -491], "mean_distance_from_Mn_to_its_3_nearest_N_Å": [1.909, 1.921, 1.937, 1.976, 2.012], "mean_distance_from_Li_to_its_3_nearest_N_Å": [1.915, 1.934, 1.955, 1.982, 2.003]}, "charge_0": {"change_in_formation_energy_meV": [335, 169, 0, -170, -342], "mean_distance_from_Mn_to_its_4_nearest_N_Å": [2.053, 2.066, 2.079, 2.093, 2.106], "mean_distance_from_Li_to_its_3_nearest_N_Å": [1.932, 1.953, 1.972, 1.992, 2.012]}, "(+1/0)_above_the_valence_band_eV": [1.2, 1.17, 1.137, 1.057, 1.005]}, "uniaxial_stress_along_[1 0 0]_unless_another_is_named": {"strain_%": [-1.0, 0.0, 1.0], "stress_GPa": [-3.15, 0.0, 3.02], "volume_change_per_unit_strain": 0.52, "band_gap_eV": [3.206, 3.225, 3.166], "rise_of_the_valence_top_beyond_its_mean_slope_meV": [39, 0, 36], "charge_+2": {"direction": ["[1 1 0]", null, "[1 0 0]"], "change_in_formation_energy_meV": [108, 0, -14], "the_same_at_the_conduction_band_meV": [70, 0, -132], "mean_distance_from_Li_to_its_3_nearest_N_Å": [1.935, 1.941, 1.946], "mean_distance_from_Mn_to_its_4_nearest_N_Å": [1.897, 1.9, 1.904]}, "charge_+1": {"direction": ["[1 1 0]", null, "[0 1 0]"], "change_in_formation_energy_meV": [50, 0, -55], "the_same_at_the_conduction_band_meV": [31, 0, -114], "mean_distance_from_Mn_to_its_3_nearest_N_Å": [1.929, 1.937, 1.945], "mean_distance_from_Li_to_its_3_nearest_N_Å": [1.946, 1.955, 1.964]}, "charge_0": {"direction": ["[1 1 0]", null, "[1 0 0]"], "change_in_formation_energy_meV": [48, 0, -63], "mean_distance_from_Mn_to_its_4_nearest_N_Å": [2.075, 2.079, 2.084], "mean_distance_from_Li_to_its_3_nearest_N_Å": [1.968, 1.972, 1.981]}, "(+1/0)_above_the_valence_band_eV": [1.134, 1.137, 1.128]}}, "run_times": ["HSE06 relaxation and search for lower states of the perfect supercell, in the DFT code (300 atoms): 44 s on one H100.", "HSE06 relaxation and search for lower states, in the DFT code, 3 runs (301 atoms): 52 to 68 s each on one H100.", "HSE06 relaxations and searches for lower states under strain of the perfect supercell, in the DFT code, 5 runs (300 atoms): 83 to 145 s each on one H200.", "HSE06 relaxations and searches for lower states under strain, in the DFT code, 3 runs (301 atoms): 319 to 526 s each on one H100.", "DD-r²SCAN relaxation and search for lower states of the perfect supercell, in the DFT code (300 atoms): 58 s on one H200.", "DD-r²SCAN relaxation and search for lower states, in the DFT code, 3 runs (301 atoms): 64 to 94 s each on one H100.", "r²SCAN relaxation and search for lower states of the perfect supercell, in the DFT code (300 atoms): 103 s on 32 vCPUs (AMD EPYC).", "r²SCAN relaxation and search for lower states, in the DFT code, 3 runs (301 atoms): 233 to 324 s each on 32 vCPUs (AMD EPYC 9755)."]}